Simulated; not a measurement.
{"series": "Ordered monolayers: R = undecyl; bare TiN(100); 4.48 molecules per nm²", "what_changes": "the head", "about": "These values are gathered from the members' own records, and the series may have further members that aren't given here. A pair of members is compared in the methods that have both. The methods disagree on it if two put it in opposite orders, each by more than any stated margin, and it's otherwise too close to tell if one is within that margin. Signs are counted likewise. A percentage is null where the mean size is within the margin. Agreement between methods doesn't show that they're right.", "quantities": [{"quantity": "the energy of the equation, per molecule, in eV", "methods_and_checks": ["Plane-wave PAW DFT in VASP 6.6.1, at 0 K with no vibrations. rev-vdW-DF2 relaxed the structures, and r²SCAN+rVV10, optB88-vdW and BEEF-vdW are single points on those. These calculations missed our marks against measured monolayers, as their changes of work function are off by 69 to 87%, mostly too negative, and their energies are unchecked. A second, harder search of 55 random layers found a packing over 0.1 eV lower for 3 of them, by up to 0.3 eV (16%). It moved their changes of work function, which depend strongly on the packing, by about 0.14 eV (12%) on average, and by up to 1.6 eV."], "members": [{"member": "R–PO(OH)₂ → RPO₃H* + ½ H₂", "rev-vdW-DF2": -3.92, "r²SCAN+rVV10": -4.29, "optB88-vdW": -4.51, "BEEF-vdW": -3.3}, {"member": "R–SH → RS* + ½ H₂", "rev-vdW-DF2": -2.05, "r²SCAN+rVV10": -2.22, "optB88-vdW": -2.51, "BEEF-vdW": -1.54}], "agreement": {"margin": 0.1, "all methods": {"on_each_member's_sign": {"agree": 2, "disagree": 0}, "on_each_pair's_order": {"agree": 1, "disagree": 0}}, "r²SCAN+rVV10 against rev-vdW-DF2": {"on_each_member's_sign": {"agree": 2, "disagree": 0}, "on_each_pair's_order": {"agree": 1, "disagree": 0}, "mean_difference": -0.27, "mean_absolute_difference_as_percent_of_the_mean_size": 9.0, "mean_absolute_difference_in_changes_between_members_as_percent_of_their_mean_size": 10.7}, "optB88-vdW against rev-vdW-DF2": {"on_each_member's_sign": {"agree": 2, "disagree": 0}, "on_each_pair's_order": {"agree": 1, "disagree": 0}, "mean_difference": -0.525, "mean_absolute_difference_as_percent_of_the_mean_size": 17.6, "mean_absolute_difference_in_changes_between_members_as_percent_of_their_mean_size": 7.0}, "BEEF-vdW against rev-vdW-DF2": {"on_each_member's_sign": {"agree": 2, "disagree": 0}, "on_each_pair's_order": {"agree": 1, "disagree": 0}, "mean_difference": 0.565, "mean_absolute_difference_as_percent_of_the_mean_size": 18.9, "mean_absolute_difference_in_changes_between_members_as_percent_of_their_mean_size": 5.9}}}, {"quantity": "the change of work function, in eV", "methods_and_checks": ["Plane-wave PAW DFT in VASP 6.6.1, at 0 K with no vibrations. rev-vdW-DF2 relaxed the structures, and r²SCAN+rVV10, optB88-vdW and BEEF-vdW are single points on those. These calculations missed our marks against measured monolayers, as their changes of work function are off by 69 to 87%, mostly too negative, and their energies are unchecked. A second, harder search of 55 random layers found a packing over 0.1 eV lower for 3 of them, by up to 0.3 eV (16%). It moved their changes of work function, which depend strongly on the packing, by about 0.14 eV (12%) on average, and by up to 1.6 eV."], "members": [{"member": "R–PO(OH)₂ → RPO₃H* + ½ H₂", "rev-vdW-DF2": 0.37, "r²SCAN+rVV10": 0.53, "optB88-vdW": 0.42, "BEEF-vdW": 0.52}, {"member": "R–SH → RS* + ½ H₂", "rev-vdW-DF2": 0.87, "r²SCAN+rVV10": 1.09, "optB88-vdW": 0.92, "BEEF-vdW": 1.02}], "agreement": {"margin": 0.3, "all methods": {"on_each_member's_sign": {"agree": 2, "disagree": 0}, "on_each_pair's_order": {"agree": 1, "disagree": 0}}, "r²SCAN+rVV10 against rev-vdW-DF2": {"on_each_member's_sign": {"agree": 2, "disagree": 0}, "on_each_pair's_order": {"agree": 1, "disagree": 0}, "mean_difference": 0.19, "mean_absolute_difference_as_percent_of_the_mean_size": 30.6, "mean_absolute_difference_in_changes_between_members_as_percent_of_their_mean_size": 12.0}, "optB88-vdW against rev-vdW-DF2": {"on_each_member's_sign": {"agree": 2, "disagree": 0}, "on_each_pair's_order": {"agree": 1, "disagree": 0}, "mean_difference": 0.05, "mean_absolute_difference_as_percent_of_the_mean_size": 8.1, "mean_absolute_difference_in_changes_between_members_as_percent_of_their_mean_size": 0.0}, "BEEF-vdW against rev-vdW-DF2": {"on_each_member's_sign": {"agree": 2, "disagree": 0}, "on_each_pair's_order": {"agree": 1, "disagree": 0}, "mean_difference": 0.15, "mean_absolute_difference_as_percent_of_the_mean_size": 24.2, "mean_absolute_difference_in_changes_between_members_as_percent_of_their_mean_size": 0.0}}}]}